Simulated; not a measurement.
{"material": "P6₃/mmc AuSn(10-10) on I-42m Cu₂HgGeS₄(001)", "family": "metals on semiconductors and insulators", "design": {"substrate": "Cu2HgGeS4", "film": "AuSn", "fit": 1}, "method": "One abrupt interface between two stoichiometric slabs in vacuum, at 0 K, with the film strained to the substrate. Indices are on the axes of each space group's standard setting. Each crystal was relaxed beforehand in r²SCAN+rVV10 in VASP. The learned potential PET-MAD ranked its faces and endings, and with D3 chose the arrangement, and but for magnetic metals and some other magnets set the film's thinning and inner displacements and each slab's far face, which DFT holds as they are. r²SCAN+rVV10 in our DFT code (PAW, 480 eV, dipole correction) relaxed up to 6 Å on each side of the interface, and the same atoms of each slab alone, for up to three pairs of endings. The values are those of the pair with the highest work of separation less the cost of its two cuts, which is the potential's less what the bare slabs gain in DFT. Band edges are those of the unstrained bulk crystals in HSE06, plus any spin–orbit shift from r²SCAN in VASP, lined up by the atoms' potentials in each slab's middle, and followed to the interface along any field there.", "check_against_measurements": {"summary": "The barriers were compared with published measurements on 249 pairs, whatever face was measured and with a pair's two barriers related by its measured gap, and were 0.45 eV off for electrons and 0.53 for holes (root mean square), with the largest misses on wide gaps. Their differences between two substrates under one metal beat predicting none, though for electrons only narrowly without the gaps of over 5 eV, but those between two metals on one substrate didn't: they were 0.44 eV off against 0.38, though 70% of those measured at 0.2 eV or more had the right sign. The works were compared with those of 62 pairs, mostly from liquid drops on ceramics or glass and then raised by 28% (the median by which the solid metals' calculated surface energies exceed their liquids' measured surface tensions), and were 0.76 J/m² too high on average, most of all on nitrides, SiC and diamond, and their differences were worse than predicting none (1.04 against 0.54 J/m²). The dipole is unchecked. Where two metals' barriers were calculated to differ by 0.65 eV or more, the measured difference was typically a third of that, so a ranking of metals is the calculation's, and may not hold in real contacts. The 25 electron barriers that were calculated at 0.6 eV or less, with 1.5 eV or more for holes, were 0.5 eV too low on average. About a fifth of the library was added after this comparison: most of its magnets, ordered alloys and semimetals, every crystal of over 24 atoms, and those with Pr, Nd or a noble gas. Eleven electron barriers with those metals, seven of them Cr's, were then 0.77 eV off, or 0.43 without Cr on BN, which was 2.2 eV too low. Three more were stopped unfinished.", "properties": {"electron barrier": {"bar": "missed, with an error in a change of substrate of 0.63 eV, against a bar of 0.40 and 1.31 for predicting no change", "least_change_taken_as_resolved": "0.65 eV"}, "hole barrier": {"bar": "missed, with an error in a change of substrate of 0.80 eV, against a bar of 0.40 and 1.71 for predicting no change", "least_change_taken_as_resolved": "0.8 eV"}}, "failed": {"a barrier's change between two metals on one substrate": "an error of 0.44 eV, against a bar of 0.40 and 0.38 for predicting no change", "work of separation": "an error in a change of 1.04 J/m², against a bar of 0.45 and 0.54 for predicting no change"}}, "warnings": ["Spin–orbit coupling may close or invert Cu₂HgGeS₄'s gap, which these edges don't allow for, so they may be out by a few tenths of an eV.", "Nothing tests how far the two crystals would react in time, or whether this interface could be grown. Other faces, endings or oxygen contents can give very different values."], "caution": "Some of these results are doubtful; see the notes after them.", "substrate": {"formula": "Cu2HgGeS4", "space_group": "I-42m", "lattice_lengths_A": [5.491, 5.491, 10.44], "face": "(001)", "cells_in_the_ending": 1, "outer_planes_before_relaxing": "Cu, S₂ at 1.2 Å, HgGe at 2.6 Å (the cut goes through a plane of Cu₂, and leaves it partly filled, with Cu)", "on_the_relaxed_bare_face": "each element's outermost atom lies at a depth of 0.0 Å for Cu, 0.1 Å for S, 1.5 Å for Hg and 1.6 Å for Ge", "hse06_gap_eV": 1.08, "r2scan_rvv10_gap_without_spin_orbit_coupling_eV": 0.31, "spin_orbit_coupling_included": true, "bare_ionisation_energy_eV": 5.49, "bare_electron_affinity_eV": 4.41}, "film": {"formula": "AuSn", "space_group": "P6_3/mmc", "lattice_lengths_A": [4.334, 4.334, 5.586], "face": "(10-10)", "cells_in_the_ending": 1, "outer_planes_before_relaxing": "Sn, Au₂ at 1.3 Å, Sn at 2.5 Å", "on_the_relaxed_bare_face": "each element's outermost atom lies at a depth of 0.0 Å for Sn and 1.3 Å for Au", "note": "The lattice lengths are the unstrained crystal's, and the bare levels the strained film's.", "bare_work_function_eV": 4.28}, "fit": "4 cells of AuSn(10-10) on 3 of Cu₂HgGeS₄(001), with [0001] along [100], in 90.5 Å² and 184 atoms; the film is strained by −1.7% and −5.0% in the plane and +4.7% along its normal", "values": {"electron_barrier_eV": -0.09, "hole_barrier_eV": 1.18, "work_of_separation_J_per_m2": 0.61, "shortest_distance_across_A": 2.62, "interface_dipole_eV": -0.04}, "standard_errors": {"electron_barrier_eV": 0.2, "hole_barrier_eV": 0.2, "interface_dipole_eV": 0.2}, "definitions": {"electron_barrier_eV": "The substrate's conduction edge less the Fermi level.", "hole_barrier_eV": "The Fermi level less the substrate's valence edge.", "work_of_separation_J_per_m2": "The energy to part the interface into two relaxed slabs, with the film still strained.", "shortest_distance_across_A": "The shortest distance between an atom of the substrate and one of the film.", "interface_dipole_eV": "How far joining raises the film's levels against the substrate's, from where a common vacuum level puts them.", "standard_errors": "Rough allowances for tied endings, a field in a slab, charge in r²SCAN's bands or a semimetal's gap on the k-mesh. They aren't statistical, and leave out the method's own error."}, "search": ["the learned potential PET-MAD, with D3's dispersion, relaxed 32 placings, and has a work of separation of 0.72 J/m² for this one", "Cu₂HgGeS₄ ends, before relaxing and in one cell of its face, in Cu, S₂ at 1.2 Å, HgGe at 2.6 Å (the cut goes through a plane of Cu₂, and leaves it partly filled, with Cu)", "AuSn ends, before relaxing and in one cell of its face, in Sn, Au₂ at 1.3 Å, Sn at 2.5 Å"], "other_endings": [], "bonding": "shortest distance across 2.62 Å (Au–Cu, the film's atom first); contacts within 1.17 times their covalent radii and 0.7 Å of both atoms' shortest: Au–Cu 5.5 per nm² at 2.62–2.74 Å, Sn–Cu 3.3 per nm² at 2.67–3.12 Å, Sn–S 2.2 per nm² at 2.69–2.82 Å", "structure": {"cell_A": [[5.491, 0.0, 0.0], [0.0, 16.473, 0.0], [0.0, 0.0, 53.76]], "symbols": "Cu S S Hg Ge S S Cu Cu S S Hg Ge S S Cu Cu S S Hg Ge S S Cu Cu S S Hg Ge S S Cu Cu S S Hg Ge S S Cu Cu S S Hg Ge S S Cu Cu S S Hg Ge S S Cu Cu S S Hg Ge S S Cu Cu S S Hg Ge S S Cu Cu S S Hg Ge S S Cu Cu S S Hg Ge S S Cu Cu S S Hg Ge S S Cu Cu S S Hg Ge S S Cu Cu S S Hg Ge S S Cu Cu S S Hg Ge S S Cu Sn Au Au Sn Sn Au Au Sn Sn Au Au Sn Sn Au Au Sn Sn Au Au Sn Sn Au Au Sn Sn Au Au Sn Sn Au Au Sn Sn Au Au Sn Sn Au Au Sn Sn Au Au Sn Sn Au Au Sn Sn Au Au Sn Sn Au Au Sn Sn Au Au Sn Sn Au Au Sn", "substrate_atoms": 120, "positions_from_the_learned_potential_A": [[0.0, 2.76, 6.68], [3.84, 1.44, 6.81], [1.67, 4.07, 6.81], [5.49, 16.47, 8.15], [2.75, 2.75, 8.28], [1.49, 1.5, 9.67], [4.0, 3.99, 9.67], [2.75, 16.47, 10.84], [0.0, 2.74, 10.86], [1.24, 4.26, 12.05], [4.26, 1.24, 12.05], [2.75, 2.75, 13.46], [0.0, 0.0, 13.46], [4.26, 4.26, 14.88], [1.24, 1.24, 14.88], [0.0, 2.75, 16.07], [2.75, 0.0, 16.07], [3.98, 1.51, 17.27], [1.51, 3.98, 17.27], [0.0, 0.0, 18.68], [2.75, 2.75, 18.68], [1.51, 1.51, 20.1], [3.98, 3.98, 20.1], [2.75, 0.0, 21.29], [0.0, 2.75, 21.29], [1.24, 4.26, 22.49], [4.26, 1.24, 22.49], [2.75, 2.75, 23.9], [0.0, 0.0, 23.9], [4.26, 4.26, 25.32], [1.24, 1.24, 25.32], [0.02, 2.76, 26.5], [2.75, 16.47, 26.48], [3.99, 1.52, 27.68], [1.51, 3.99, 27.72], [5.45, 16.42, 29.08], [2.76, 2.73, 29.1], [1.44, 1.47, 30.47], [4.0, 3.95, 30.56], [0.06, 2.79, 31.76], [0.0, 8.25, 6.68], [3.84, 6.93, 6.81], [1.67, 9.56, 6.81], [5.49, 5.49, 8.15], [2.75, 8.24, 8.28], [1.49, 6.99, 9.67], [4.0, 9.48, 9.67], [2.75, 5.49, 10.84], [0.0, 8.23, 10.86], [1.24, 9.75, 12.05], [4.26, 6.73, 12.05], [2.75, 8.24, 13.46], [0.0, 5.49, 13.46], [4.26, 9.75, 14.88], [1.24, 6.73, 14.88], [0.0, 8.24, 16.07], [2.75, 5.49, 16.07], [3.98, 7.0, 17.27], [1.51, 9.47, 17.27], [0.0, 5.49, 18.68], [2.75, 8.24, 18.68], [1.51, 7.0, 20.1], [3.98, 9.47, 20.1], [2.75, 5.49, 21.29], [0.0, 8.24, 21.29], [1.24, 9.75, 22.49], [4.26, 6.73, 22.49], [2.75, 8.24, 23.9], [0.0, 5.49, 23.9], [4.26, 9.75, 25.32], [1.24, 6.73, 25.32], [0.01, 8.24, 26.5], [2.73, 5.47, 26.49], [3.97, 7.01, 27.68], [1.54, 9.48, 27.7], [5.45, 5.51, 29.1], [2.75, 8.21, 29.11], [1.5, 6.99, 30.5], [3.98, 9.45, 30.59], [0.26, 8.5, 31.75], [0.0, 13.74, 6.68], [3.84, 12.42, 6.81], [1.67, 15.05, 6.81], [5.49, 10.98, 8.15], [2.75, 13.73, 8.28], [1.49, 12.48, 9.67], [4.0, 14.97, 9.67], [2.75, 10.98, 10.84], [0.0, 13.72, 10.86], [1.24, 15.24, 12.05], [4.26, 12.22, 12.05], [2.75, 13.73, 13.46], [0.0, 10.98, 13.46], [4.26, 15.24, 14.88], [1.24, 12.22, 14.88], [0.0, 13.73, 16.07], [2.75, 10.98, 16.07], [3.98, 12.49, 17.27], [1.51, 14.96, 17.27], [0.0, 10.98, 18.68], [2.75, 13.73, 18.68], [1.51, 12.49, 20.1], [3.98, 14.96, 20.1], [2.75, 10.98, 21.29], [0.0, 13.73, 21.29], [1.24, 15.24, 22.49], [4.26, 12.22, 22.49], [2.75, 13.73, 23.9], [0.0, 10.98, 23.9], [4.26, 15.24, 25.32], [1.24, 12.22, 25.32], [5.48, 13.72, 26.49], [2.76, 11.0, 26.5], [3.97, 12.5, 27.72], [1.5, 14.97, 27.66], [5.44, 10.9, 29.07], [2.73, 13.79, 29.09], [1.37, 12.61, 30.47], [3.9, 15.04, 30.54], [5.46, 13.96, 31.77], [5.13, 6.41, 47.08], [3.75, 8.47, 45.74], [1.02, 8.47, 45.74], [2.39, 10.53, 44.41], [5.13, 8.46, 43.24], [3.76, 6.4, 41.87], [1.02, 6.4, 41.87], [2.39, 8.46, 40.46], [5.13, 6.4, 39.35], [3.73, 8.48, 37.99], [0.99, 8.44, 37.96], [2.27, 10.52, 36.59], [5.05, 8.42, 35.49], [3.72, 6.2, 34.03], [0.94, 6.47, 34.14], [2.7, 8.42, 32.84], [5.13, 10.53, 47.08], [3.75, 12.58, 45.74], [1.02, 12.59, 45.74], [2.39, 14.64, 44.41], [5.13, 12.58, 43.24], [3.76, 10.52, 41.87], [1.02, 10.52, 41.87], [2.39, 12.58, 40.46], [5.13, 10.52, 39.35], [3.77, 12.57, 37.9], [1.03, 12.63, 37.98], [2.45, 14.66, 36.5], [5.34, 12.51, 35.4], [3.71, 10.56, 34.3], [0.86, 10.28, 33.7], [2.31, 12.51, 32.93], [5.13, 14.65, 47.08], [3.75, 0.23, 45.74], [1.02, 0.23, 45.74], [2.39, 2.29, 44.41], [5.13, 0.23, 43.24], [3.76, 14.64, 41.87], [1.02, 14.64, 41.87], [2.39, 0.22, 40.46], [5.13, 14.64, 39.35], [3.8, 0.22, 37.94], [1.05, 0.24, 37.97], [2.48, 2.27, 36.53], [5.16, 0.2, 35.44], [3.95, 14.5, 34.01], [1.15, 14.79, 34.0], [2.62, 0.26, 32.68], [5.13, 2.29, 47.08], [3.75, 4.35, 45.74], [1.02, 4.35, 45.74], [2.39, 6.41, 44.41], [5.13, 4.35, 43.24], [3.76, 2.28, 41.87], [1.02, 2.29, 41.87], [2.39, 4.34, 40.46], [5.13, 2.29, 39.35], [3.76, 4.36, 37.97], [1.02, 4.31, 37.94], [2.39, 6.4, 36.58], [5.12, 4.3, 35.46], [3.86, 2.41, 33.84], [1.08, 2.21, 34.18], [2.13, 4.37, 32.65]], "relaxed_positions_A": [[0.0, 2.76, 6.68], [3.84, 1.44, 6.81], [1.67, 4.07, 6.81], [5.49, 16.47, 8.15], [2.75, 2.75, 8.28], [1.49, 1.5, 9.67], [4.0, 3.99, 9.67], [2.75, 16.47, 10.84], [0.0, 2.74, 10.86], [1.24, 4.26, 12.05], [4.26, 1.24, 12.05], [2.75, 2.75, 13.46], [0.0, 0.0, 13.46], [4.26, 4.26, 14.88], [1.24, 1.24, 14.88], [0.0, 2.75, 16.07], [2.75, 0.0, 16.07], [3.98, 1.51, 17.27], [1.51, 3.98, 17.27], [0.0, 0.0, 18.68], [2.75, 2.75, 18.68], [1.51, 1.51, 20.1], [3.98, 3.98, 20.1], [2.75, 0.0, 21.29], [0.0, 2.75, 21.29], [1.24, 4.26, 22.49], [4.26, 1.24, 22.49], [2.75, 2.75, 23.9], [0.0, 0.0, 23.9], [4.26, 4.26, 25.32], [1.24, 1.24, 25.32], [0.02, 2.77, 26.51], [2.76, 16.5, 26.49], [3.99, 1.52, 27.68], [1.51, 4.01, 27.72], [5.45, 16.4, 29.08], [2.74, 2.72, 29.11], [1.43, 1.48, 30.48], [3.99, 3.92, 30.57], [0.02, 2.76, 31.81], [0.0, 8.25, 6.68], [3.84, 6.93, 6.81], [1.67, 9.56, 6.81], [5.49, 5.49, 8.15], [2.75, 8.24, 8.28], [1.49, 6.99, 9.67], [4.0, 9.48, 9.67], [2.75, 5.49, 10.84], [0.0, 8.23, 10.86], [1.24, 9.75, 12.05], [4.26, 6.73, 12.05], [2.75, 8.24, 13.46], [0.0, 5.49, 13.46], [4.26, 9.75, 14.88], [1.24, 6.73, 14.88], [0.0, 8.24, 16.07], [2.75, 5.49, 16.07], [3.98, 7.0, 17.27], [1.51, 9.47, 17.27], [0.0, 5.49, 18.68], [2.75, 8.24, 18.68], [1.51, 7.0, 20.1], [3.98, 9.47, 20.1], [2.75, 5.49, 21.29], [0.0, 8.24, 21.29], [1.24, 9.75, 22.49], [4.26, 6.73, 22.49], [2.75, 8.24, 23.9], [0.0, 5.49, 23.9], [4.26, 9.75, 25.32], [1.24, 6.73, 25.32], [0.02, 8.25, 26.52], [2.75, 5.49, 26.51], [3.99, 7.01, 27.69], [1.55, 9.49, 27.71], [5.44, 5.49, 29.14], [2.78, 8.23, 29.14], [1.52, 6.98, 30.51], [4.01, 9.46, 30.61], [0.31, 8.51, 31.76], [0.0, 13.74, 6.68], [3.84, 12.42, 6.81], [1.67, 15.05, 6.81], [5.49, 10.98, 8.15], [2.75, 13.73, 8.28], [1.49, 12.48, 9.67], [4.0, 14.97, 9.67], [2.75, 10.98, 10.84], [0.0, 13.72, 10.86], [1.24, 15.24, 12.05], [4.26, 12.22, 12.05], [2.75, 13.73, 13.46], [0.0, 10.98, 13.46], [4.26, 15.24, 14.88], [1.24, 12.22, 14.88], [0.0, 13.73, 16.07], [2.75, 10.98, 16.07], [3.98, 12.49, 17.27], [1.51, 14.96, 17.27], [0.0, 10.98, 18.68], [2.75, 13.73, 18.68], [1.51, 12.49, 20.1], [3.98, 14.96, 20.1], [2.75, 10.98, 21.29], [0.0, 13.73, 21.29], [1.24, 15.24, 22.49], [4.26, 12.22, 22.49], [2.75, 13.73, 23.9], [0.0, 10.98, 23.9], [4.26, 15.24, 25.32], [1.24, 12.22, 25.32], [5.47, 13.71, 26.5], [2.76, 11.0, 26.5], [3.97, 12.5, 27.72], [1.5, 14.99, 27.64], [5.45, 10.9, 29.09], [2.71, 13.78, 29.08], [1.31, 12.65, 30.46], [3.86, 15.06, 30.53], [5.4, 13.99, 31.79], [5.14, 6.38, 47.1], [3.77, 8.44, 45.76], [1.04, 8.44, 45.76], [2.4, 10.5, 44.43], [5.15, 8.44, 43.26], [3.78, 6.38, 41.89], [1.03, 6.38, 41.89], [2.4, 8.43, 40.48], [5.15, 6.38, 39.37], [3.75, 8.49, 38.0], [1.01, 8.39, 38.01], [2.21, 10.5, 36.61], [5.1, 8.39, 35.53], [3.75, 6.13, 34.05], [0.96, 6.44, 34.18], [2.71, 8.38, 32.94], [5.14, 10.5, 47.1], [3.77, 12.56, 45.76], [1.04, 12.56, 45.76], [2.4, 14.62, 44.43], [5.15, 12.55, 43.26], [3.78, 10.49, 41.89], [1.03, 10.49, 41.89], [2.4, 12.55, 40.48], [5.15, 10.49, 39.37], [3.78, 12.52, 37.91], [1.03, 12.61, 38.02], [2.43, 14.63, 36.53], [5.32, 12.5, 35.44], [3.74, 10.52, 34.38], [0.87, 10.26, 33.72], [2.36, 12.45, 32.93], [5.14, 14.62, 47.1], [3.77, 0.2, 45.76], [1.04, 0.21, 45.76], [2.4, 2.26, 44.43], [5.15, 0.2, 43.26], [3.78, 14.61, 41.89], [1.03, 14.61, 41.89], [2.4, 0.2, 40.48], [5.15, 14.61, 39.37], [3.8, 0.17, 37.97], [1.05, 0.22, 37.97], [2.51, 2.24, 36.55], [5.15, 0.19, 35.46], [3.93, 14.51, 34.04], [1.14, 14.71, 33.98], [2.59, 0.23, 32.72], [5.14, 2.26, 47.1], [3.77, 4.32, 45.76], [1.04, 4.32, 45.76], [2.4, 6.38, 44.43], [5.15, 4.32, 43.26], [3.78, 2.26, 41.89], [1.03, 2.26, 41.89], [2.4, 4.31, 40.48], [5.15, 2.26, 39.37], [3.79, 4.33, 37.98], [1.05, 4.29, 37.99], [2.43, 6.38, 36.61], [5.16, 4.27, 35.51], [3.85, 2.38, 33.87], [1.08, 2.2, 34.18], [2.11, 4.36, 32.68]], "largest_force_eV_per_A": 0.042}, "notes_on_the_results": {"known_limit": "Against measurements of liquid metals on crystals with a gap, this method's works of separation did worse than predicting no change. They are those of ideal, clean faces, and can be many times the measured ones, above all on diamond, SiC and nitrides. Our DFT code often warns that a k-mesh, which is shifted off Γ, lacks the crystal's symmetry. For 107 bulk crystals with that warning, the HSE06 gaps were within 0.1 eV of VASP's. Its effect on the slabs is untested. ", "warnings": ["Cu₂HgGeS₄'s bare levels, and so the dipole, are those of its partly filled plane, and may be far from a real surface's. So may the line-up, where the crystals hardly bond.", "The Fermi level has reached r²SCAN's own conduction band, whose carriers hold it back, so the barriers are less sure. The edges are read just behind the relaxed atoms.", "A negative barrier's size isn't reliable, since the edges were corrected after the charge had settled, and the k-mesh misses the band's extremum. It means that there is little or no barrier, and that the other is about the gap."]}, "run_times": ["structure search with the learned potential PET-MAD and D3 (184 atoms): 424 s on 16 vCPUs (AMD EPYC).", "r²SCAN+rVV10 potentials and edges of a bulk crystal in our DFT code (8 atoms): 6 s on 16 vCPUs (AMD EPYC).", "HSE06 band edges of a bulk crystal in our DFT code (8 atoms): 14 s on 16 vCPUs (AMD EPYC).", "r²SCAN+rVV10 relaxation of a slab in our DFT code, 3 runs (64 to 184 atoms): 137 to 1,751 s each on 16 vCPUs (Intel Xeon).", "r²SCAN+rVV10 single point of a slab in our DFT code (184 atoms): 541 s on 60 vCPUs (Intel Xeon).", "r²SCAN+rVV10 single point of a slab in our DFT code, 2 runs (64 to 120 atoms): 86 to 285 s each on 16 vCPUs (Intel Xeon)."]}